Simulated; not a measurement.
{"material": "P6₃/mmc Cr₂AlC(0001) on R-3m YOF(0001)", "family": "metals on semiconductors and insulators", "design": {"substrate": "YOF", "film": "Cr2AlC", "fit": 1}, "method": "One abrupt interface between two stoichiometric slabs in vacuum, at 0 K, with the film strained to the substrate. Indices are on the axes of each space group's standard setting. Each crystal was relaxed beforehand in r²SCAN+rVV10 in VASP. The learned potential PET-MAD ranked its faces and endings, and with D3 chose the arrangement, and but for magnetic metals and some other magnets set the film's thinning and inner displacements and each slab's far face, which DFT holds as they are. r²SCAN+rVV10 in our DFT code (PAW, 480 eV, dipole correction) relaxed up to 6 Å on each side of the interface, and the same atoms of each slab alone, for up to three pairs of endings. The values are those of the pair with the highest work of separation less the cost of its two cuts, which is the potential's less what the bare slabs gain in DFT. Band edges are those of the unstrained bulk crystals in HSE06, plus any spin–orbit shift from r²SCAN in VASP, lined up by the atoms' potentials in each slab's middle, and followed to the interface along any field there.", "check_against_measurements": {"summary": "The barriers were compared with published measurements on 249 pairs, whatever face was measured and with a pair's two barriers related by its measured gap, and were 0.45 eV off for electrons and 0.53 for holes (root mean square), with the largest misses on wide gaps. Their differences between two substrates under one metal beat predicting none, though for electrons only narrowly without the gaps of over 5 eV, but those between two metals on one substrate didn't: they were 0.44 eV off against 0.38, though 70% of those measured at 0.2 eV or more had the right sign. The works were compared with those of 62 pairs, mostly from liquid drops on ceramics or glass and then raised by 28% (the median by which the solid metals' calculated surface energies exceed their liquids' measured surface tensions), and were 0.76 J/m² too high on average, most of all on nitrides, SiC and diamond, and their differences were worse than predicting none (1.04 against 0.54 J/m²). The dipole is unchecked. Where two metals' barriers were calculated to differ by 0.65 eV or more, the measured difference was typically a third of that, so a ranking of metals is the calculation's, and may not hold in real contacts. The 25 electron barriers that were calculated at 0.6 eV or less, with 1.5 eV or more for holes, were 0.5 eV too low on average. About a fifth of the library was added after this comparison: most of its magnets, ordered alloys and semimetals, every crystal of over 24 atoms, and those with Pr, Nd or a noble gas. Eleven electron barriers with those metals, seven of them Cr's, were then 0.77 eV off, or 0.43 without Cr on BN, which was 2.2 eV too low. Three more were stopped unfinished.", "properties": {"electron barrier": {"bar": "missed, with an error in a change of substrate of 0.63 eV, against a bar of 0.40 and 1.31 for predicting no change", "least_change_taken_as_resolved": "0.65 eV"}, "hole barrier": {"bar": "missed, with an error in a change of substrate of 0.80 eV, against a bar of 0.40 and 1.71 for predicting no change", "least_change_taken_as_resolved": "0.8 eV"}}, "failed": {"a barrier's change between two metals on one substrate": "an error of 0.44 eV, against a bar of 0.40 and 0.38 for predicting no change", "work of separation": "an error in a change of 1.04 J/m², against a bar of 0.45 and 0.54 for predicting no change"}}, "known_limit": "Against measurements of liquid metals on crystals with a gap, this method's works of separation did worse than predicting no change. They are those of ideal, clean faces, and can be many times the measured ones, above all on diamond, SiC and nitrides. Our DFT code often warns that a k-mesh, which is shifted off Γ, lacks the crystal's symmetry. For 107 bulk crystals with that warning, the HSE06 gaps were within 0.1 eV of VASP's. Its effect on the slabs is untested.", "warnings": ["Cr₂AlC is taken to have no magnetic order, and so has no spin here, whether or not r²SCAN would give it a moment.", "Nothing tests how far the two crystals would react in time, or whether this interface could be grown. Other faces, endings or oxygen contents can give very different values."], "substrate": {"formula": "YOF", "space_group": "R-3m", "lattice_lengths_A": [3.786, 3.786, 18.832], "face": "(0001)", "cells_in_the_ending": 1, "outer_planes_before_relaxing": "F, Y at 1.0 Å, O at 1.6 Å", "on_the_relaxed_bare_face": "each element's outermost atom lies at a depth of 0.0 Å for F, 1.1 Å for Y and 1.6 Å for O", "hse06_gap_eV": 6.66, "r2scan_rvv10_gap_without_spin_orbit_coupling_eV": 5.47, "spin_orbit_coupling_included": true, "bare_ionisation_energy_eV": 7.53, "bare_electron_affinity_eV": 0.87}, "film": {"formula": "Cr2AlC", "space_group": "P6_3/mmc", "lattice_lengths_A": [2.824, 2.824, 12.603], "face": "(0001)", "cells_in_the_ending": 1, "outer_planes_before_relaxing": "Cr, C at 1.1 Å, Cr at 2.1 Å", "on_the_relaxed_bare_face": "each element's outermost atom lies at a depth of 0.0 Å for Cr, 1.0 Å for C and 4.1 Å for Al", "note": "The lattice lengths are the unstrained crystal's, and the bare levels the strained film's.", "bare_work_function_eV": 4.69}, "fit": "7 cells of Cr₂AlC(0001) on 4 of YOF(0001), with [41-50] along [1-210], in 49.7 Å² and 128 atoms; the film is strained by +1.3% and +1.3% in the plane and −1.1% along its normal", "values": {"electron_barrier_eV": 2.17, "hole_barrier_eV": 4.49, "work_of_separation_J_per_m2": 0.69, "shortest_distance_across_A": 2.17, "interface_dipole_eV": 1.65}, "standard_errors": {}, "definitions": {"electron_barrier_eV": "The substrate's conduction edge less the Fermi level.", "hole_barrier_eV": "The Fermi level less the substrate's valence edge.", "work_of_separation_J_per_m2": "The energy to part the interface into two relaxed slabs, with the film still strained.", "shortest_distance_across_A": "The shortest distance between an atom of the substrate and one of the film.", "interface_dipole_eV": "How far joining raises the film's levels against the substrate's, from where a common vacuum level puts them."}, "search": ["the learned potential PET-MAD, with D3's dispersion, relaxed 32 placings of 2 pairs of endings, and has a work of separation of 0.91 J/m² for this one", "YOF ends, before relaxing and in one cell of its face, in F, Y at 1.0 Å, O at 1.6 Å", "Cr₂AlC ends, before relaxing and in one cell of its face, in Cr, C at 1.1 Å, Cr at 2.1 Å"], "other_endings": ["in the same DFT with Cr₂AlC ending in Al, Cr at 2.1 Å, which ranks 0.15 J/m² behind: electron barrier 1.65 eV, hole barrier 5.01 eV, dipole +1.99 eV and work of separation 0.48 J/m², with a bare work function of 4.51 eV for Cr₂AlC and Al–F nearest across (its joined cell's furthest atom, of F, moved 0.80 Å)"], "bonding": "shortest distance across 2.17 Å (Cr–F, the film's atom first); contacts within 1.17 times their covalent radii and 0.7 Å of both atoms' shortest: Cr–F 6.0 per nm² at 2.17 Å, Cr–Y 2.0 per nm² at 3.85 Å", "structure": {"cell_A": [[7.572, 0.0, 0.0], [-3.786, 6.558, 0.0], [0.0, 0.0, 43.2]], "symbols": "F Y O O Y F F Y O O Y F F Y O O Y F F Y O O Y F F Y O O Y F F Y O O Y F F Y O O Y F F Y O O Y F F Y O O Y F F Y O O Y F F Y O O Y F F Y O O Y F Al Cr C Cr Al Cr C Cr Al Cr C Cr Al Cr C Cr Al Cr C Cr Al Cr C Cr Al Cr C Cr Al Cr C Cr Al Cr C Cr Al Cr C Cr Al Cr C Cr Al Cr C Cr Al Cr C Cr Al Cr C Cr", "substrate_atoms": 72, "positions_from_the_learned_potential_A": [[1.9, 1.1, 6.57], [0.0, 2.19, 7.64], [0.0, 0.0, 8.21], [0.0, 2.19, 9.89], [5.68, 3.28, 10.46], [1.89, 1.09, 11.51], [1.89, 3.28, 12.87], [1.89, 1.09, 13.92], [0.0, 2.19, 14.47], [1.89, 1.09, 16.19], [0.0, 2.19, 16.75], [0.0, 0.0, 17.79], [0.01, 2.18, 19.2], [5.68, 3.28, 20.17], [1.89, 1.09, 20.79], [1.87, 3.33, 22.49], [1.89, 1.09, 23.0], [0.05, 2.06, 24.07], [0.0, 4.38, 6.57], [-1.89, 5.46, 7.64], [-1.89, 3.28, 8.21], [-1.89, 5.47, 9.89], [7.57, 0.0, 10.46], [0.0, 4.37, 11.51], [-0.0, 6.56, 12.87], [0.0, 4.37, 13.92], [-1.89, 5.46, 14.47], [-0.0, 4.37, 16.19], [-1.89, 5.46, 16.75], [-1.89, 3.28, 17.79], [-1.9, 5.48, 19.2], [3.78, 6.55, 20.19], [-0.02, 4.37, 20.78], [0.05, 6.55, 22.49], [-0.02, 4.38, 23.01], [-1.8, 5.58, 24.08], [5.68, 1.1, 6.57], [3.79, 2.19, 7.64], [3.79, 0.0, 8.21], [3.79, 2.19, 9.89], [1.89, 3.28, 10.46], [5.68, 1.09, 11.51], [5.68, 3.28, 12.87], [5.68, 1.09, 13.92], [3.79, 2.19, 14.47], [5.68, 1.09, 16.19], [3.79, 2.19, 16.75], [3.79, 0.0, 17.79], [3.78, 2.18, 19.19], [1.88, 3.28, 20.19], [5.69, 1.11, 20.77], [5.68, 3.28, 22.54], [5.7, 1.11, 23.01], [3.65, 2.21, 24.08], [3.79, 4.38, 6.57], [1.89, 5.46, 7.64], [1.89, 3.28, 8.21], [1.89, 5.47, 9.89], [3.79, 0.0, 10.46], [3.79, 4.37, 11.51], [3.79, 6.56, 12.87], [3.79, 4.37, 13.92], [1.89, 5.46, 14.47], [3.79, 4.37, 16.19], [1.89, 5.46, 16.75], [1.89, 3.28, 17.79], [1.89, 5.47, 19.21], [3.79, 0.01, 20.19], [3.79, 4.35, 20.77], [3.75, 6.51, 22.49], [3.78, 4.35, 23.01], [1.9, 5.45, 24.38], [1.9, 1.11, 36.63], [0.27, 1.42, 34.47], [1.36, 2.67, 33.43], [1.9, 1.1, 32.36], [0.29, 1.43, 30.27], [1.9, 1.11, 28.13], [1.39, 2.67, 27.06], [0.2, 1.48, 26.07], [6.77, 0.17, 36.63], [5.14, 0.48, 34.47], [6.22, 1.73, 33.43], [6.77, 0.17, 32.36], [5.14, 0.49, 30.28], [6.8, 0.2, 28.24], [6.19, 1.72, 27.17], [5.17, 0.41, 26.2], [-2.43, 4.86, 36.63], [3.52, 5.16, 34.47], [-2.97, 6.41, 33.43], [-2.43, 4.85, 32.36], [3.53, 5.16, 30.28], [-2.42, 4.89, 28.19], [-2.99, 6.45, 27.06], [3.43, 5.18, 26.19], [0.27, 5.79, 36.63], [-1.35, 6.1, 34.47], [3.52, 0.79, 33.43], [0.28, 5.79, 32.36], [-1.37, 6.12, 30.27], [0.23, 5.81, 28.24], [3.5, 0.77, 27.06], [-1.36, 6.01, 26.07], [2.44, 3.92, 36.63], [0.82, 4.23, 34.47], [1.9, 5.48, 33.43], [2.44, 3.92, 32.36], [0.81, 4.22, 30.28], [2.45, 3.87, 28.24], [1.9, 5.48, 27.31], [0.88, 4.3, 26.19], [4.6, 2.04, 36.63], [2.98, 2.35, 34.47], [4.06, 3.6, 33.43], [4.6, 2.04, 32.36], [2.97, 2.34, 30.27], [4.56, 2.04, 28.2], [4.07, 3.64, 27.16], [3.07, 2.39, 26.07], [-0.27, 2.98, 36.63], [-1.89, 3.29, 34.47], [-0.81, 4.54, 33.43], [-0.27, 2.98, 32.36], [-1.89, 3.29, 30.26], [-0.23, 2.96, 28.2], [-0.78, 4.52, 27.16], [-1.89, 3.29, 26.18]], "relaxed_positions_A": [[1.9, 1.1, 6.57], [0.0, 2.19, 7.64], [0.0, 0.0, 8.21], [0.0, 2.19, 9.89], [5.68, 3.28, 10.46], [1.89, 1.09, 11.51], [1.89, 3.28, 12.87], [1.89, 1.09, 13.92], [0.0, 2.19, 14.47], [1.89, 1.09, 16.19], [0.0, 2.19, 16.75], [0.0, 0.0, 17.79], [0.01, 2.18, 19.15], [5.68, 3.28, 20.19], [1.89, 1.09, 20.77], [1.86, 3.33, 22.44], [1.89, 1.09, 23.02], [0.05, 2.02, 24.02], [0.0, 4.38, 6.57], [-1.89, 5.46, 7.64], [-1.89, 3.28, 8.21], [-1.89, 5.47, 9.89], [7.57, 0.0, 10.46], [0.0, 4.37, 11.51], [0.0, 6.56, 12.87], [0.0, 4.37, 13.92], [-1.89, 5.46, 14.47], [0.0, 4.37, 16.19], [-1.89, 5.46, 16.75], [-1.89, 3.28, 17.79], [-1.9, 5.48, 19.15], [3.79, 6.55, 20.2], [-0.03, 4.37, 20.75], [0.07, 6.55, 22.45], [-0.01, 4.38, 23.03], [-1.77, 5.59, 24.02], [5.68, 1.1, 6.57], [3.79, 2.19, 7.64], [3.79, 0.0, 8.21], [3.79, 2.19, 9.89], [1.89, 3.28, 10.46], [5.68, 1.09, 11.51], [5.68, 3.28, 12.87], [5.68, 1.09, 13.92], [3.79, 2.19, 14.47], [5.68, 1.09, 16.19], [3.79, 2.19, 16.75], [3.79, 0.0, 17.79], [3.78, 2.18, 19.15], [1.88, 3.28, 20.2], [5.69, 1.12, 20.75], [5.68, 3.28, 22.52], [5.7, 1.1, 23.03], [3.61, 2.23, 24.02], [3.79, 4.38, 6.57], [1.89, 5.46, 7.64], [1.89, 3.28, 8.21], [1.89, 5.47, 9.89], [3.79, 0.0, 10.46], [3.79, 4.37, 11.51], [3.79, 6.56, 12.87], [3.79, 4.37, 13.92], [1.89, 5.46, 14.47], [3.79, 4.37, 16.19], [1.89, 5.46, 16.75], [1.89, 3.28, 17.79], [1.89, 5.46, 19.16], [3.8, 0.01, 20.2], [3.8, 4.35, 20.75], [3.75, 6.5, 22.45], [3.78, 4.35, 23.03], [1.89, 5.44, 24.3], [1.89, 1.11, 36.64], [0.27, 1.42, 34.49], [1.35, 2.67, 33.44], [1.89, 1.11, 32.38], [0.29, 1.43, 30.31], [1.89, 1.11, 28.16], [1.37, 2.66, 27.09], [0.2, 1.45, 26.11], [6.76, 0.17, 36.64], [5.14, 0.48, 34.49], [6.22, 1.73, 33.44], [6.76, 0.17, 32.38], [5.14, 0.49, 30.32], [6.79, 0.19, 28.27], [6.21, 1.73, 27.19], [5.16, 0.42, 26.23], [-2.43, 4.86, 36.64], [3.51, 5.17, 34.49], [-2.98, 6.41, 33.44], [-2.43, 4.85, 32.38], [3.52, 5.16, 30.32], [-2.43, 4.88, 28.23], [-2.98, 6.44, 27.09], [3.44, 5.18, 26.22], [0.27, 5.79, 36.64], [-1.35, 6.1, 34.49], [3.51, 0.79, 33.44], [0.27, 5.79, 32.38], [-1.37, 6.12, 30.31], [0.23, 5.8, 28.27], [3.5, 0.78, 27.1], [-1.35, 6.03, 26.11], [2.43, 3.92, 36.64], [0.81, 4.23, 34.49], [1.89, 5.48, 33.44], [2.43, 3.92, 32.38], [0.8, 4.23, 30.32], [2.44, 3.88, 28.27], [1.89, 5.48, 27.3], [0.86, 4.29, 26.22], [4.6, 2.05, 36.64], [2.97, 2.35, 34.49], [4.05, 3.6, 33.44], [4.6, 2.04, 32.38], [2.97, 2.33, 30.31], [4.57, 2.03, 28.23], [4.06, 3.62, 27.19], [3.03, 2.39, 26.11], [-0.27, 2.98, 36.64], [-1.89, 3.29, 34.49], [-0.81, 4.54, 33.44], [-0.27, 2.98, 32.38], [-1.89, 3.29, 30.29], [-0.24, 2.96, 28.23], [-0.8, 4.53, 27.18], [-1.9, 3.29, 26.2]], "largest_force_eV_per_A": 0.038}, "run_times": ["structure search with the learned potential PET-MAD and D3 (128 atoms): 188 s on 16 vCPUs (Intel Xeon).", "r²SCAN+rVV10 potentials and edges of a bulk crystal in our DFT code (6 atoms): 11 s on 16 vCPUs (AMD EPYC).", "HSE06 band edges of a bulk crystal in our DFT code (6 atoms): 9 s on 16 vCPUs (AMD EPYC).", "r²SCAN+rVV10 relaxation of a slab in our DFT code, 5 runs (56 to 128 atoms): 76 to 666 s each on 16 vCPUs (AMD EPYC, Intel Xeon).", "r²SCAN+rVV10 single point of a slab in our DFT code, 5 runs (56 to 128 atoms): 64 to 453 s each on 16 vCPUs (AMD EPYC, Intel Xeon)."]}